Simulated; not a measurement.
{"material": "Im-3m Fe(110) on 4H SiC(10-10)", "family": "metals on semiconductors and insulators", "design": {"substrate": "SiC 4H", "film": "Fe", "fit": 1}, "method": "One abrupt interface between two stoichiometric slabs in vacuum, at 0 K, with the film strained to the substrate. Indices are on the axes of each space group's standard setting. Each crystal was relaxed beforehand in r²SCAN+rVV10 in VASP. The learned potential PET-MAD ranked its faces and endings, and with D3 chose the arrangement, and but for magnetic metals and some other magnets set the film's thinning and inner displacements and each slab's far face, which DFT holds as they are. r²SCAN+rVV10 in our DFT code (PAW, 480 eV, dipole correction) relaxed up to 6 Å on each side of the interface, and the same atoms of each slab alone, for up to three pairs of endings. The values are those of the pair with the highest work of separation less the cost of its two cuts, which is the potential's less what the bare slabs gain in DFT. Band edges are those of the unstrained bulk crystals in HSE06, plus any spin–orbit shift from r²SCAN in VASP, lined up by the atoms' potentials in each slab's middle, and followed to the interface along any field there.", "check_against_measurements": {"summary": "The barriers were compared with published measurements on 249 pairs, whatever face was measured and with a pair's two barriers related by its measured gap, and were 0.45 eV off for electrons and 0.53 for holes (root mean square), with the largest misses on wide gaps. Their differences between two substrates under one metal beat predicting none, though for electrons only narrowly without the gaps of over 5 eV, but those between two metals on one substrate didn't: they were 0.44 eV off against 0.38, though 70% of those measured at 0.2 eV or more had the right sign. The works were compared with those of 62 pairs, mostly from liquid drops on ceramics or glass and then raised by 28% (the median by which the solid metals' calculated surface energies exceed their liquids' measured surface tensions), and were 0.76 J/m² too high on average, most of all on nitrides, SiC and diamond, and their differences were worse than predicting none (1.04 against 0.54 J/m²). The dipole is unchecked. Where two metals' barriers were calculated to differ by 0.65 eV or more, the measured difference was typically a third of that, so a ranking of metals is the calculation's, and may not hold in real contacts. The 25 electron barriers that were calculated at 0.6 eV or less, with 1.5 eV or more for holes, were 0.5 eV too low on average. About a fifth of the library was added after this comparison: most of its magnets, ordered alloys and semimetals, every crystal of over 24 atoms, and those with Pr, Nd or a noble gas. Eleven electron barriers with those metals, seven of them Cr's, were then 0.77 eV off, or 0.43 without Cr on BN, which was 2.2 eV too low. Three more were stopped unfinished.", "properties": {"electron barrier": {"bar": "missed, with an error in a change of substrate of 0.63 eV, against a bar of 0.40 and 1.31 for predicting no change", "least_change_taken_as_resolved": "0.65 eV"}, "hole barrier": {"bar": "missed, with an error in a change of substrate of 0.80 eV, against a bar of 0.40 and 1.71 for predicting no change", "least_change_taken_as_resolved": "0.8 eV"}}, "failed": {"a barrier's change between two metals on one substrate": "an error of 0.44 eV, against a bar of 0.40 and 0.38 for predicting no change", "work of separation": "an error in a change of 1.04 J/m², against a bar of 0.45 and 0.54 for predicting no change"}}, "known_limit": "Against measurements of liquid metals on crystals with a gap, this method's works of separation did worse than predicting no change. They are those of ideal, clean faces, and can be many times the measured ones, above all on diamond, SiC and nitrides.", "warnings": ["Nothing tests how far the two crystals would react in time, or whether this interface could be grown. Other faces, endings or oxygen contents can give very different values."], "caution": "Some of these results are doubtful; see the notes after them.", "substrate": {"formula": "SiC", "space_group": "P6_3mc (4H)", "lattice_lengths_A": [3.074, 3.074, 10.063], "face": "(10-10)", "cells_in_the_ending": 1, "outer_planes_before_relaxing": "SiC, Si₂C₂ at 0.9 Å, SiC at 1.8 Å, SiC at 2.7 Å", "on_the_relaxed_bare_face": "each element's outermost atom lies at a depth of 0.0 Å for C and 0.1 Å for Si", "hse06_gap_eV": 3.14, "r2scan_rvv10_gap_without_spin_orbit_coupling_eV": 2.57, "spin_orbit_coupling_included": false, "bare_ionisation_energy_eV": 6.39, "bare_electron_affinity_eV": 3.25}, "film": {"formula": "Fe", "space_group": "Im-3m", "lattice_lengths_A": [2.855, 2.855, 2.855], "face": "(110)", "cells_in_the_ending": 1, "outer_planes_before_relaxing": "Fe, Fe at 2.0 Å", "note": "The lattice lengths are the unstrained crystal's, and the bare levels the strained film's.", "bare_work_function_eV": 5.06}, "fit": "11 cells of Fe(110) on 2 of SiC(10-10), with [3-3-1] along [1-210], in 61.9 Å² and 178 atoms; the film is strained by +0.4% and −2.8% in the plane and +1.3% along its normal", "values": {"electron_barrier_eV": 1.63, "hole_barrier_eV": 1.51, "work_of_separation_J_per_m2": 3.86, "shortest_distance_across_A": 2.02, "interface_dipole_eV": 0.18}, "standard_errors": {}, "definitions": {"electron_barrier_eV": "The substrate's conduction edge less the Fermi level.", "hole_barrier_eV": "The Fermi level less the substrate's valence edge.", "work_of_separation_J_per_m2": "The energy to part the interface into two relaxed slabs, with the film still strained.", "shortest_distance_across_A": "The shortest distance between an atom of the substrate and one of the film.", "interface_dipole_eV": "How far joining raises the film's levels against the substrate's, from where a common vacuum level puts them."}, "search": ["the learned potential PET-MAD, with D3's dispersion, relaxed 32 placings, and has a work of separation of 4.36 J/m² for this one", "SiC ends, before relaxing and in one cell of its face, in SiC, Si₂C₂ at 0.9 Å, SiC at 1.8 Å, SiC at 2.7 Å", "the potential has no spin, and was given Cr in place of Fe", "in the search, ferromagnetic Fe kept its bulk's structure throughout"], "other_endings": [], "bonding": "shortest distance across 2.02 Å (Fe–C, the film's atom first); contacts within 1.17 times their covalent radii and 0.7 Å of both atoms' shortest: Fe–C 9.7 per nm² at 2.02–2.32 Å, Fe–Si 21.0 per nm² at 2.17–2.84 Å", "structure": {"cell_A": [[6.148, 0.0, 0.0], [0.0, 10.063, 0.0], [0.0, 0.0, 43.2]], "symbols": "Si C Si Si C C Si C Si C Si Si C C Si C Si C Si Si C C Si C Si C Si Si C C Si C Si C Si Si C C Si C Si C Si Si C C Si C Si C Si Si C C Si C Si C Si Si C C Si C Si C Si Si C C Si C Si C Si Si C C Si C Si C Si Si C C Si C Si C Si Si C C Si C Si C Si Si C C Si C Si C Si Si C C Si C Fe Fe Fe Fe Fe Fe Fe Fe Fe Fe Fe Fe Fe Fe Fe Fe Fe Fe Fe Fe Fe Fe Fe Fe Fe Fe Fe Fe Fe Fe Fe Fe Fe Fe Fe Fe Fe Fe Fe Fe Fe Fe Fe Fe Fe Fe Fe Fe Fe Fe Fe Fe Fe Fe Fe Fe Fe Fe Fe Fe Fe Fe Fe Fe Fe Fe", "substrate_atoms": 112, "positions_from_the_learned_potential_A": [[1.54, 2.4, 6.95], [1.54, 0.69, 6.89], [3.07, 9.98, 7.5], [3.07, 5.07, 7.8], [3.07, 8.19, 7.73], [3.07, 3.26, 7.51], [1.54, 7.62, 8.47], [1.54, 5.69, 8.54], [0.0, 2.47, 9.45], [6.15, 0.63, 9.41], [1.54, 0.0, 10.28], [1.54, 5.05, 10.34], [1.54, 8.18, 10.32], [1.54, 3.17, 10.27], [3.07, 7.58, 11.18], [3.07, 5.66, 11.19], [1.54, 2.52, 12.08], [1.54, 0.62, 12.08], [3.07, 0.0, 12.97], [3.07, 5.03, 12.97], [3.07, 8.18, 12.97], [3.07, 3.15, 12.97], [1.54, 7.55, 13.85], [1.54, 5.66, 13.85], [0.0, 2.52, 14.74], [0.0, 0.62, 14.74], [1.54, 0.0, 15.63], [1.54, 5.03, 15.63], [1.54, 8.18, 15.63], [1.54, 3.15, 15.63], [3.07, 7.55, 16.51], [3.07, 5.66, 16.51], [1.54, 2.52, 17.4], [1.54, 0.62, 17.4], [3.07, 0.0, 18.29], [3.07, 5.03, 18.29], [3.07, 8.18, 18.29], [3.07, 3.15, 18.29], [1.54, 7.55, 19.18], [1.54, 5.66, 19.18], [0.0, 2.53, 20.12], [0.0, 0.64, 20.08], [1.54, 0.04, 20.98], [1.55, 5.02, 20.94], [1.52, 8.21, 20.9], [1.55, 3.14, 21.04], [3.07, 7.56, 21.69], [3.07, 5.66, 21.82], [1.54, 2.53, 22.92], [1.54, 0.67, 22.77], [0.01, 0.06, 23.72], [0.05, 5.02, 23.53], [6.07, 8.24, 23.42], [0.01, 3.18, 23.79], [1.51, 7.77, 24.12], [1.56, 5.74, 24.5], [4.61, 2.4, 6.95], [4.61, 0.69, 6.89], [6.15, 9.98, 7.5], [6.15, 5.07, 7.8], [6.15, 8.19, 7.73], [6.15, 3.26, 7.51], [4.61, 7.62, 8.47], [4.61, 5.69, 8.54], [3.07, 2.47, 9.45], [3.07, 0.63, 9.41], [4.61, 0.0, 10.28], [4.61, 5.05, 10.34], [4.61, 8.18, 10.32], [4.61, 3.17, 10.27], [6.15, 7.58, 11.18], [6.15, 5.66, 11.19], [4.61, 2.52, 12.08], [4.61, 0.62, 12.08], [6.15, 0.0, 12.97], [6.15, 5.03, 12.97], [6.15, 8.18, 12.97], [6.15, 3.15, 12.97], [4.61, 7.55, 13.85], [4.61, 5.66, 13.85], [3.07, 2.52, 14.74], [3.07, 0.62, 14.74], [4.61, 0.0, 15.63], [4.61, 5.03, 15.63], [4.61, 8.18, 15.63], [4.61, 3.15, 15.63], [6.15, 7.55, 16.51], [6.15, 5.66, 16.51], [4.61, 2.52, 17.4], [4.61, 0.62, 17.4], [6.15, 0.0, 18.29], [6.15, 5.03, 18.29], [6.15, 8.18, 18.29], [6.15, 3.15, 18.29], [4.61, 7.55, 19.18], [4.61, 5.66, 19.18], [3.08, 2.53, 20.11], [3.08, 0.64, 20.08], [4.61, 0.04, 20.99], [4.61, 5.02, 20.95], [4.61, 8.21, 20.89], [4.61, 3.15, 21.04], [6.13, 7.55, 21.71], [0.02, 5.67, 21.77], [4.63, 2.55, 22.91], [4.62, 0.69, 22.79], [3.08, 0.1, 23.72], [3.1, 5.01, 23.62], [3.06, 8.3, 23.36], [3.08, 3.15, 23.88], [4.52, 7.55, 24.16], [4.68, 5.7, 24.3], [0.96, 1.13, 36.31], [1.24, 9.82, 34.27], [0.96, 1.13, 32.22], [1.24, 9.82, 30.18], [0.96, 1.13, 28.13], [1.24, 9.82, 26.09], [2.64, 2.96, 36.31], [2.92, 1.58, 34.27], [2.64, 2.96, 32.22], [2.92, 1.58, 30.18], [2.64, 2.96, 28.13], [2.92, 1.58, 26.09], [3.2, 0.21, 36.31], [3.48, 8.9, 34.27], [3.2, 0.21, 32.22], [3.48, 8.9, 30.18], [3.2, 0.21, 28.13], [3.48, 8.9, 26.09], [4.88, 2.04, 36.31], [5.16, 0.67, 34.27], [4.88, 2.04, 32.22], [5.16, 0.67, 30.18], [4.88, 2.04, 28.13], [5.16, 0.67, 26.09], [0.41, 3.87, 36.31], [0.69, 2.5, 34.27], [0.41, 3.87, 32.22], [0.69, 2.5, 30.18], [0.41, 3.87, 28.13], [0.69, 2.5, 26.09], [2.08, 5.7, 36.31], [2.36, 4.33, 34.27], [2.08, 5.7, 32.22], [2.36, 4.33, 30.18], [2.08, 5.7, 28.13], [2.36, 4.33, 26.09], [4.32, 4.79, 36.31], [4.6, 3.41, 34.27], [4.32, 4.79, 32.22], [4.6, 3.41, 30.18], [4.32, 4.79, 28.13], [4.6, 3.41, 26.09], [5.99, 6.62, 36.31], [0.13, 5.24, 34.27], [5.99, 6.62, 32.22], [0.13, 5.24, 30.18], [5.99, 6.62, 28.13], [0.13, 5.24, 26.09], [1.52, 8.45, 36.31], [1.8, 7.07, 34.27], [1.52, 8.45, 32.22], [1.8, 7.07, 30.18], [1.52, 8.45, 28.13], [1.8, 7.07, 26.09], [3.76, 7.53, 36.31], [4.04, 6.16, 34.27], [3.76, 7.53, 32.22], [4.04, 6.16, 30.18], [3.76, 7.53, 28.13], [4.04, 6.16, 26.09], [5.44, 9.36, 36.31], [5.72, 7.99, 34.27], [5.44, 9.36, 32.22], [5.72, 7.99, 30.18], [5.44, 9.36, 28.13], [5.72, 7.99, 26.09]], "relaxed_positions_A": [[1.54, 2.4, 6.95], [1.54, 0.69, 6.89], [3.07, 9.98, 7.5], [3.07, 5.07, 7.8], [3.07, 8.19, 7.73], [3.07, 3.26, 7.51], [1.54, 7.62, 8.47], [1.54, 5.69, 8.54], [0.0, 2.47, 9.45], [6.15, 0.63, 9.41], [1.54, 0.0, 10.28], [1.54, 5.05, 10.34], [1.54, 8.18, 10.32], [1.54, 3.17, 10.27], [3.07, 7.58, 11.18], [3.07, 5.66, 11.19], [1.54, 2.52, 12.08], [1.54, 0.62, 12.08], [3.07, 0.0, 12.97], [3.07, 5.03, 12.97], [3.07, 8.18, 12.97], [3.07, 3.15, 12.97], [1.54, 7.55, 13.85], [1.54, 5.66, 13.85], [0.0, 2.52, 14.74], [0.0, 0.62, 14.74], [1.54, 0.0, 15.63], [1.54, 5.03, 15.63], [1.54, 8.18, 15.63], [1.54, 3.15, 15.63], [3.07, 7.55, 16.51], [3.07, 5.66, 16.51], [1.54, 2.52, 17.4], [1.54, 0.62, 17.4], [3.07, 0.0, 18.29], [3.07, 5.03, 18.29], [3.07, 8.18, 18.29], [3.07, 3.15, 18.29], [1.54, 7.55, 19.18], [1.54, 5.66, 19.18], [-0.0, 2.52, 20.1], [0.0, 0.63, 20.07], [1.54, 0.02, 20.97], [1.54, 5.02, 20.94], [1.54, 8.19, 20.92], [1.54, 3.14, 21.0], [3.07, 7.55, 21.77], [3.07, 5.66, 21.83], [1.53, 2.52, 22.84], [1.53, 0.64, 22.75], [-0.0, 0.02, 23.68], [0.02, 5.02, 23.57], [6.12, 8.2, 23.48], [-0.01, 3.17, 23.7], [1.51, 7.63, 24.32], [1.53, 5.74, 24.51], [4.61, 2.4, 6.95], [4.61, 0.69, 6.89], [6.15, 9.98, 7.5], [6.15, 5.07, 7.8], [6.15, 8.19, 7.73], [6.15, 3.26, 7.51], [4.61, 7.62, 8.47], [4.61, 5.69, 8.54], [3.07, 2.47, 9.45], [3.07, 0.63, 9.41], [4.61, 0.0, 10.28], [4.61, 5.05, 10.34], [4.61, 8.18, 10.32], [4.61, 3.17, 10.27], [6.15, 7.58, 11.18], [6.15, 5.66, 11.19], [4.61, 2.52, 12.08], [4.61, 0.62, 12.08], [6.15, 0.0, 12.97], [6.15, 5.03, 12.97], [6.15, 8.18, 12.97], [6.15, 3.15, 12.97], [4.61, 7.55, 13.85], [4.61, 5.66, 13.85], [3.07, 2.52, 14.74], [3.07, 0.62, 14.74], [4.61, 0.0, 15.63], [4.61, 5.03, 15.63], [4.61, 8.18, 15.63], [4.61, 3.15, 15.63], [6.15, 7.55, 16.51], [6.15, 5.66, 16.51], [4.61, 2.52, 17.4], [4.61, 0.62, 17.4], [6.15, 0.0, 18.29], [6.15, 5.03, 18.29], [6.15, 8.18, 18.29], [6.15, 3.15, 18.29], [4.61, 7.55, 19.18], [4.61, 5.66, 19.18], [3.07, 2.52, 20.09], [3.08, 0.63, 20.08], [4.61, 0.02, 20.97], [4.61, 5.02, 20.95], [4.61, 8.19, 20.92], [4.61, 3.14, 21.0], [6.15, 7.54, 21.75], [0.01, 5.66, 21.8], [4.61, 2.54, 22.83], [4.61, 0.66, 22.76], [3.07, 0.06, 23.67], [3.05, 5.01, 23.61], [3.06, 8.24, 23.5], [3.06, 3.14, 23.75], [4.59, 7.52, 24.29], [4.62, 5.66, 24.39], [0.9, 1.13, 36.27], [1.18, 9.82, 34.22], [0.9, 1.13, 32.18], [1.17, 9.86, 30.13], [0.88, 1.17, 27.97], [1.14, 9.88, 26.02], [2.58, 2.96, 36.27], [2.86, 1.59, 34.22], [2.58, 2.96, 32.18], [2.85, 1.6, 30.08], [2.56, 2.94, 27.97], [2.83, 1.64, 25.78], [3.14, 0.22, 36.27], [3.41, 8.91, 34.22], [3.14, 0.22, 32.18], [3.4, 8.94, 30.14], [3.11, 0.25, 28.0], [3.34, 8.89, 25.98], [4.81, 2.05, 36.27], [5.09, 0.67, 34.22], [4.81, 2.05, 32.18], [5.08, 0.71, 30.11], [4.79, 2.06, 27.94], [5.05, 0.65, 25.92], [0.34, 3.88, 36.27], [0.62, 2.5, 34.22], [0.34, 3.88, 32.18], [0.62, 2.49, 30.09], [0.33, 3.84, 28.03], [0.51, 2.51, 25.71], [2.02, 5.7, 36.27], [2.3, 4.33, 34.22], [2.02, 5.7, 32.18], [2.3, 4.29, 30.14], [2.01, 5.65, 28.2], [2.21, 4.35, 26.02], [4.25, 4.79, 36.27], [4.53, 3.42, 34.22], [4.25, 4.79, 32.18], [4.54, 3.39, 30.1], [4.24, 4.75, 28.07], [4.47, 3.48, 25.74], [5.93, 6.62, 36.27], [0.06, 5.25, 34.22], [5.93, 6.62, 32.18], [0.06, 5.21, 30.15], [5.91, 6.61, 28.21], [0.01, 5.31, 26.1], [1.46, 8.45, 36.27], [1.74, 7.08, 34.22], [1.46, 8.45, 32.18], [1.73, 7.08, 30.17], [1.45, 8.5, 28.17], [1.7, 7.0, 26.38], [3.69, 7.53, 36.27], [3.97, 6.16, 34.22], [3.69, 7.53, 32.18], [3.97, 6.14, 30.16], [3.68, 7.56, 28.18], [3.97, 6.21, 26.22], [5.37, 9.36, 36.27], [5.65, 7.99, 34.22], [5.37, 9.36, 32.18], [5.64, 8.02, 30.17], [5.35, 9.42, 28.13], [5.66, 8.09, 26.27]], "largest_force_eV_per_A": 0.066}, "notes_on_the_results": {"warnings": ["Alone, the slab of SiC has states deep in its gap, as a face that isn't fully reconstructed does. Its bare levels, the dipole and the work may therefore be far from a real surface's, and so may the line-up where the crystals hardly bond."]}, "run_times": ["structure search with the learned potential PET-MAD and D3 (178 atoms): 397 s on 16 vCPUs (AMD EPYC).", "r²SCAN+rVV10 potentials and edges of a bulk crystal in our DFT code (8 atoms): 9 s on 16 vCPUs (AMD EPYC).", "HSE06 band edges of a bulk crystal in our DFT code (8 atoms): 6 s on 16 vCPUs (AMD EPYC).", "r²SCAN+rVV10 relaxation of a slab in our DFT code, 5 runs (66 to 178 atoms): 105 to 5,692 s each on 16 vCPUs (AMD EPYC, Intel Xeon).", "r²SCAN+rVV10 single point of a slab in our DFT code (178 atoms): 707 s on 60 vCPUs (AMD EPYC).", "r²SCAN+rVV10 single point of a slab in our DFT code, 2 runs (66 to 112 atoms): 77 to 124 s each on 16 vCPUs (AMD EPYC, Intel Xeon)."]}